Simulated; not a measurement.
{"formula": "CmS2", "space_group": "P2_1/c", "property": "orbital make-up of the electronic states", "method": {"name": "r²SCAN, with Löwdin's projections of the states", "program": "our DFT code", "known_error": "In our tests on 61 crystals, our DFT code and VASP agreed within 0.05 eV on a centre and 1 point on a share nine times in ten, but another choice of orbitals often changes a share by 10 to 60% of itself, and typically moves a centre by 0.1 eV, or by 0.3 for an early metal's d and 0.7 for a metal's p."}, "notes": ["Our DFT code projects the states on free atoms' orbitals, made orthogonal by Löwdin's method, and our own script averages over energy, so counts and shares are approximate.", "A shell's centre is the mean energy of the middle 80% of its filled states, over all its element's atoms, and its marks are the means around their 10% and 90% points. Its count includes its share of the bonds, so a formally empty shell has one too.", "Energies are from the valence-band top, and states are counted down to −12 eV, or −17 for Cm 6d and S 3p. A shell may have gaps between its marks, so its centre is a mean and needn't be a level. Weight in a distant band can pull a mark far out, and the centre too.", "In reality the 5f states of Cm are much changed by spin–orbit coupling and by correlation, which are left out, so their figures are only a rough guide.", "The shares of the highest filled and the lowest empty state are means over any states that are degenerate with them. Those within 0.3 eV can differ, since a flatter band nearby can outweigh that state.", "The rest of the states lies in shells that aren't named, such as most elements' outer s, or in no orbital, as between the atoms. Most metals' empty p shells aren't projected on, so their neighbours' counts and shares take in part of that weight.", "The d shell of Cm is wide enough to take in part of the neighbours' states, so its weight in the filled states can be too high.", "The remaining notes are on the crystal's structure and ground state.", "Nearly all the compounds of Cm from which the hull is built are copies of like elements' compounds, so a missing competing phase is likelier than usual.", "r²SCAN can choose the wrong magnetic order, or give one to a crystal that really has none."], "values": {"filled_shells": {"Cm 6d": {"electrons_per_atom": 1.9, "centre_eV": null, "lower_mark_eV": null, "upper_mark_eV": -1.6}, "Cm 5f": {"electrons_per_atom": 7.1, "centre_eV": -3.0, "lower_mark_eV": -3.4, "upper_mark_eV": -2.2}, "S 3p": {"electrons_per_atom": 4.5, "centre_eV": -3.0, "lower_mark_eV": -5.5, "upper_mark_eV": -1.1}}, "shares_within_0.3_eV_of_the_valence_band_top_percent": {"S 3p": 85, "Cm 5f": 6, "Cm 6d": 4, "the rest": 6}, "shares_within_0.3_eV_of_the_conduction_band_bottom_percent": {"Cm 6d": 77, "Cm 5f": 10, "S 3p": 5, "the rest": 7}, "shares_of_the_highest_filled_state_percent": {"S 3p": 85, "Cm 5f": 6, "Cm 6d": 3, "the rest": 5}, "shares_of_the_lowest_empty_state_percent": {"Cm 6d": 84, "Cm 5f": 4, "S 3p": 4, "the rest": 8}}, "structure": {"cell": {"a": 8.022, "b": 3.997, "c": 7.984, "beta": 90.03}, "sites": [["Cm", "4e", 0.2243, 0.2085, 0.3692], ["S", "4e", 0.132, 0.7364, 0.1256], ["S", "4e", 0.4968, 0.6568, 0.3915]], "relaxed_in": "r²SCAN", "starting_structure": "a guess, made by putting other elements into another crystal's structure, with its cell estimated from like compounds, by learned potentials and a fit to DFT's volumes"}, "ground_state": {"method": "r²SCAN", "program": "our DFT code", "energy_above_hull_meV_per_atom": 2, "magnetic_order": "antiferromagnetic"}, "notes_on_the_results": {"notes": ["Part of Cm 6d lies far down, among the s bands, which pull its lower mark down to −12.6 eV, and can pull its centre too, which comes out at −4.58 eV, so neither is given as a value.", "The remaining notes are on the crystal's structure and ground state.", "At its size, the gap in r²SCAN is typically 20 to 40% too narrow, by our tests, and can be under half the real one."]}, "run_times": {"this_property": ["Our DFT code, r²SCAN single point with density of states (24 atoms, 5×5×5 k-mesh, 9×9×9 k-mesh for the density of states, spin-polarised): 5.9 min on 16 vCPUs (Intel Xeon)."]}}